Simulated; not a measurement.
{"series": "Diffusion of B along grain boundaries of Co (hcp)", "what_changes": "the boundary", "about": "These values are gathered from the members' own records, and the series may have further members that aren't given here. A pair of members is compared in the methods that have both. The methods disagree on it if two put it in opposite orders, each by more than any stated margin, and it's otherwise too close to tell if one is within that margin. Signs are counted likewise. A percentage is null where the mean size is within the margin. Agreement between methods doesn't show that they're right.", "quantities": [{"quantity": "activation energy in the easiest direction, in eV", "methods_and_checks": ["Each activation energy counts from the lowest state in its own cell, so a boundary that binds the mover can have a higher one than the crystal and still carry more. H, B, C, N and O were made to travel only as interstitials. This sort missed its lab check, of activation energies in metals. Differences between guests in one metal were off by 0.41 eV, or 148% of their measured size. Differences between metals' self-diffusion were off by 0.50 eV, or 54% of their measured size. Most guests' measurements are of the triple product, which includes segregation, and were compared with the route's top over the guest in the perfect crystal. The median of three of our higher-energy boundaries stood for a polycrystal. Each was taken in its easiest direction, though a real polycrystal needs the harder ones too."], "members": [{"member": "(10-11)[1-210] symmetric tilt boundary"}, {"member": "(10-12)[1-210] symmetric tilt boundary"}, {"member": "(11-22)[1-100] symmetric tilt boundary"}, {"member": "Σ7 (21-30)[0001] symmetric tilt boundary"}]}, {"quantity": "segregation energy of the lowest state, in eV (negative where it's bound)", "methods_and_checks": ["Each activation energy counts from the lowest state in its own cell, so a boundary that binds the mover can have a higher one than the crystal and still carry more. H, B, C, N and O were made to travel only as interstitials. This sort missed its lab check, of activation energies in metals. Differences between guests in one metal were off by 0.41 eV, or 148% of their measured size. Differences between metals' self-diffusion were off by 0.50 eV, or 54% of their measured size. Most guests' measurements are of the triple product, which includes segregation, and were compared with the route's top over the guest in the perfect crystal. The median of three of our higher-energy boundaries stood for a polycrystal. Each was taken in its easiest direction, though a real polycrystal needs the harder ones too."], "members": [{"member": "(10-11)[1-210] symmetric tilt boundary"}, {"member": "(10-12)[1-210] symmetric tilt boundary"}, {"member": "(11-22)[1-100] symmetric tilt boundary"}, {"member": "Σ7 (21-30)[0001] symmetric tilt boundary"}]}, {"quantity": "activation energy in the easiest direction less the perfect crystal's, in eV", "methods_and_checks": ["Each activation energy counts from the lowest state in its own cell, so a boundary that binds the mover can have a higher one than the crystal and still carry more. H, B, C, N and O were made to travel only as interstitials. This sort missed its lab check, of activation energies in metals. Differences between guests in one metal were off by 0.41 eV, or 148% of their measured size. Differences between metals' self-diffusion were off by 0.50 eV, or 54% of their measured size. Most guests' measurements are of the triple product, which includes segregation, and were compared with the route's top over the guest in the perfect crystal. The median of three of our higher-energy boundaries stood for a polycrystal. Each was taken in its easiest direction, though a real polycrystal needs the harder ones too."], "members": [{"member": "(10-11)[1-210] symmetric tilt boundary"}, {"member": "(10-12)[1-210] symmetric tilt boundary"}, {"member": "(11-22)[1-100] symmetric tilt boundary"}, {"member": "Σ7 (21-30)[0001] symmetric tilt boundary"}]}, {"quantity": "activation energy of that mover's dilute flux in the easiest direction less the perfect crystal's, in eV (with the segregation energy counted)", "methods_and_checks": ["Each activation energy counts from the lowest state in its own cell, so a boundary that binds the mover can have a higher one than the crystal and still carry more. H, B, C, N and O were made to travel only as interstitials. This sort missed its lab check, of activation energies in metals. Differences between guests in one metal were off by 0.41 eV, or 148% of their measured size. Differences between metals' self-diffusion were off by 0.50 eV, or 54% of their measured size. Most guests' measurements are of the triple product, which includes segregation, and were compared with the route's top over the guest in the perfect crystal. The median of three of our higher-energy boundaries stood for a polycrystal. Each was taken in its easiest direction, though a real polycrystal needs the harder ones too."], "members": [{"member": "(10-11)[1-210] symmetric tilt boundary"}, {"member": "(10-12)[1-210] symmetric tilt boundary"}, {"member": "(11-22)[1-100] symmetric tilt boundary"}, {"member": "Σ7 (21-30)[0001] symmetric tilt boundary"}]}]}